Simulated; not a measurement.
{"series": "Metals in amorphous Ge₂As₃Se₅", "what_changes": "the metal", "about": "These values are gathered from the members' own records, and the series may have further members that aren't given here. A pair of members is compared in the methods that have both. The methods disagree on it if two put it in opposite orders, each by more than any stated margin, and it's otherwise too close to tell if one is within that margin. Signs are counted likewise. A percentage is null where the mean size is within the margin. Agreement between methods doesn't show that they're right.", "quantities": [{"quantity": "the energy of solution from its own crystal, at the stablest charge with the Fermi level at mid-gap, in eV", "methods_and_checks": ["Plane-wave PAW DFT, at Γ, as means over one to four periodic amorphous cells. The cells were quenched by a learned potential, or built by bond switching with an assumed chemistry and annealed by one, and then relaxed by DFT. r²SCAN found the structures. The other methods are single points at its lowest sites and its one or two highest tops, and may themselves prefer others. DD-PBE0 is PBE0 with 1/ε∞ of exact exchange. The guest is one added atom, and a charge is the whole cell's. No energy of solution was checked against a measurement. Mid-gap is at another absolute energy in each film. A missed site leaves an energy too high, most often for a metal that reacts with the film."], "members": [{"member": "Li", "note": "Its charge is +1. r²SCAN's cells give -1.84 and -1.46. Some have doubts on their site or state.", "r²SCAN": -1.65, "r²SCAN+rVV10": -1.7, "PBEsol": -1.52}, {"member": "Be", "note": "Its charge is 0. r²SCAN's cells give -0.89 and -0.91. No lower charge than the stablest was tried. Some have doubts on their site or state.", "r²SCAN": -0.9, "r²SCAN+rVV10": -0.93, "PBEsol": -0.84}, {"member": "Na", "note": "Its charge is +1. r²SCAN's cells give -1.72 and -1.61. Some have doubts on their site or state.", "r²SCAN": -1.67, "r²SCAN+rVV10": -1.75, "PBEsol": -1.6}, {"member": "Mg", "note": "Its charge is 0. r²SCAN's cells give -1.84 and -1.63. No lower charge than the stablest was tried. Some have doubts on their site or state.", "r²SCAN": -1.74, "r²SCAN+rVV10": -1.85, "PBEsol": -1.7}, {"member": "Al", "note": "Its charge is +1. r²SCAN's cells give -1.05 and -0.99. Some have doubts on their site or state.", "r²SCAN": -1.02, "r²SCAN+rVV10": -1.1, "PBEsol": -1.14}, {"member": "K", "note": "Its charge is +1. r²SCAN's cells give -2.32 and -2.02. Some have doubts on their site or state.", "r²SCAN": -2.17, "r²SCAN+rVV10": -2.34, "PBEsol": -2.01}, {"member": "Ca", "note": "Its charge is 0. r²SCAN's cells give -3.41 and -3.67. No lower charge than the stablest was tried. Some have doubts on their site or state.", "r²SCAN": -3.54, "r²SCAN+rVV10": -3.69, "PBEsol": -3.3}, {"member": "Sc", "note": "Its charge is +1. r²SCAN's cells give -3.09 and -4.05. Some have doubts on their site or state.", "r²SCAN": -3.57, "r²SCAN+rVV10": -3.68, "PBEsol": -3.26}, {"member": "Ti", "note": "Its charge is 0. r²SCAN's cells give -1.96 and -2.14. No lower charge than the stablest was tried. Some have doubts on their site or state.", "r²SCAN": -2.05, "r²SCAN+rVV10": -2.12, "PBEsol": -1.82}, {"member": "V", "note": "Its charge is 0 in r²SCAN and r²SCAN+rVV10; +1 in PBEsol. r²SCAN's cells give -0.86 and -0.79. No lower charge than the stablest was tried. Some have doubts on their site or state.", "r²SCAN": -0.82, "r²SCAN+rVV10": -0.87, "PBEsol": -0.31}, {"member": "Cr", "note": "Its charge is 0 in r²SCAN and r²SCAN+rVV10; +1 in PBEsol. r²SCAN's cells give -0.39 and -0.42. No lower charge than the stablest was tried. Some have doubts on their site or state.", "r²SCAN": -0.41, "r²SCAN+rVV10": -0.46, "PBEsol": 0.18}, {"member": "Mn", "note": "Its charge is 0. r²SCAN's cells give -0.56 and -1.02. No lower charge than the stablest was tried. Some have doubts on their site or state.", "r²SCAN": -0.79, "r²SCAN+rVV10": -0.85, "PBEsol": 0.12}, {"member": "Fe", "note": "Its charge is 0 in r²SCAN and r²SCAN+rVV10; +1 in PBEsol. r²SCAN's cells give 0.53 and 0.17. Some have doubts on their site or state.", "r²SCAN": 0.35, "r²SCAN+rVV10": 0.32, "PBEsol": 0.66}, {"member": "Co", "note": "Its charge is +1 in r²SCAN and r²SCAN+rVV10; 0 in PBEsol. r²SCAN's cells give 0.32 and 0.02. Some have doubts on their site or state.", "r²SCAN": 0.17, "r²SCAN+rVV10": 0.16, "PBEsol": 0.25}, {"member": "Ni", "note": "Its charge is 0. r²SCAN's cells give -0.03 and -0.09. Some have doubts on their site or state.", "r²SCAN": -0.06, "r²SCAN+rVV10": -0.07, "PBEsol": -0.12}, {"member": "Cu", "note": "Its charge is +1. r²SCAN's cells give 0.10 and 0.12. Some have doubts on their site or state.", "r²SCAN": 0.11, "r²SCAN+rVV10": 0.09, "PBEsol": 0.07}, {"member": "Zn", "note": "Its charge is 0. r²SCAN's cells give -0.87 and -0.80. No lower charge than the stablest was tried. Some have doubts on their site or state.", "r²SCAN": -0.84, "r²SCAN+rVV10": -0.89, "PBEsol": -0.8}, {"member": "Ga", "note": "Its charge is +1. r²SCAN's cells give -0.51 and -0.55. Some have doubts on their site or state.", "r²SCAN+rVV10": -0.61, "PBEsol": -0.6}, {"member": "Ge", "note": "Its charge is 0. r²SCAN's cells give -0.06 and 0.24. No lower charge than the stablest was tried. Some have doubts on their site or state.", "r²SCAN": 0.09, "r²SCAN+rVV10": -0.04, "PBEsol": -0.16}, {"member": "Rb", "note": "Its charge is +1. r²SCAN's cells give -2.35 and -2.03. Some have doubts on their site or state.", "r²SCAN": -2.19, "r²SCAN+rVV10": -2.41, "PBEsol": -2.05}, {"member": "Sr", "note": "Its charge is 0. r²SCAN's cells give -3.79 and -3.85. No lower charge than the stablest was tried. Some have doubts on their site or state.", "r²SCAN": -3.82, "r²SCAN+rVV10": -4.03, "PBEsol": -3.55}, {"member": "Y", "note": "Its charge is +1. r²SCAN's cells give -3.47 and -4.72. Some have doubts on their site or state.", "r²SCAN": -4.1, "r²SCAN+rVV10": -4.25, "PBEsol": -3.88}, {"member": "Zr", "note": "Its charge is 0. r²SCAN's cells give -3.11 and -3.82. No lower charge than the stablest was tried. Some have doubts on their site or state.", "r²SCAN": -3.46, "r²SCAN+rVV10": -3.56, "PBEsol": -3.09}, {"member": "Nb", "note": "Its charge is 0. r²SCAN's cells give -0.90 and -1.50. No lower charge than the stablest was tried. Some have doubts on their site or state.", "r²SCAN": -1.2, "r²SCAN+rVV10": -1.26, "PBEsol": -1.06}, {"member": "Mo", "note": "Its charge is 0. r²SCAN's cells give 0.11 and 0.22. No lower charge than the stablest was tried. Some have doubts on their site or state.", "r²SCAN": 0.17, "r²SCAN+rVV10": 0.14, "PBEsol": 0.17}, {"member": "Ru", "note": "Its charge is 0. r²SCAN's cells give 0.34 and -0.36. Some have doubts on their site or state.", "r²SCAN": -0.01, "r²SCAN+rVV10": -0.01, "PBEsol": -0.29}, {"member": "Rh", "note": "Its charge is −1. r²SCAN's cells give -0.05 and -0.33. No lower charge than the stablest was tried. Some have doubts on their site or state.", "r²SCAN": -0.19, "r²SCAN+rVV10": -0.21, "PBEsol": -0.39}, {"member": "Pd", "note": "Its charge is 0. r²SCAN's cells give -0.36 and -0.55. Some have doubts on their site or state.", "r²SCAN": -0.46, "r²SCAN+rVV10": -0.48, "PBEsol": -0.59}, {"member": "Ag", "note": "Its charge is −1. r²SCAN's cells give 0.50 and 0.17. No lower charge than the stablest was tried. Some have doubts on their site or state.", "r²SCAN": 0.33, "r²SCAN+rVV10": 0.28, "PBEsol": 0.21}, {"member": "Cd", "note": "Its charge is 0. r²SCAN's cells give -0.52 and -0.55. No lower charge than the stablest was tried. Some have doubts on their site or state.", "r²SCAN+rVV10": -0.62, "PBEsol": -0.62}, {"member": "In", "note": "Its charge is +1. r²SCAN's cells give -0.44 and -0.03. Some have doubts on their site or state.", "r²SCAN": -0.23, "r²SCAN+rVV10": -0.35, "PBEsol": -0.25}, {"member": "Sn", "note": "Its charge is 0. r²SCAN's cells give -0.20 and -0.41. No lower charge than the stablest was tried. Some have doubts on their site or state.", "r²SCAN": -0.3, "r²SCAN+rVV10": -0.45, "PBEsol": -0.48}, {"member": "Sb", "note": "Its charge is −1. r²SCAN's cells give -0.01 and -0.05. No lower charge than the stablest was tried. Some have doubts on their site or state.", "r²SCAN": -0.03, "r²SCAN+rVV10": -0.19, "PBEsol": -0.21}, {"member": "Cs", "note": "Its charge is +1. r²SCAN's cells give -2.36 and -2.04. Some have doubts on their site or state.", "r²SCAN": -2.2, "r²SCAN+rVV10": -2.5, "PBEsol": -2.15}, {"member": "Ba", "note": "Its charge is 0. r²SCAN's cells give -4.16 and -4.60. No lower charge than the stablest was tried. Some have doubts on their site or state.", "r²SCAN": -4.38, "r²SCAN+rVV10": -4.63, "PBEsol": -4.11}, {"member": "La", "note": "Its charge is +1. r²SCAN's cells give -4.01 and -4.42. Some have doubts on their site or state.", "r²SCAN": -4.22, "r²SCAN+rVV10": -4.41, "PBEsol": -4.09}, {"member": "Hf", "note": "Its charge is 0. r²SCAN's cells give -2.99 and -3.03. No lower charge than the stablest was tried. Some have doubts on their site or state.", "r²SCAN": -3.01, "r²SCAN+rVV10": -3.1, "PBEsol": -2.72}, {"member": "Ta", "note": "Its charge is +1. r²SCAN's cells give -0.55 and -0.62. The search found the cell lower at mid-gap at charge 0, which has no value. Some have doubts on their site or state.", "r²SCAN": -0.58, "r²SCAN+rVV10": -0.62, "PBEsol": -0.78}, {"member": "W", "note": "Its charge is 0. r²SCAN's cells give 0.45 and 0.58. No lower charge than the stablest was tried. Some have doubts on their site or state.", "r²SCAN": 0.51, "r²SCAN+rVV10": 0.5, "PBEsol": 0.28}, {"member": "Re", "note": "Its charge is 0 in r²SCAN and r²SCAN+rVV10; +1 in PBEsol. r²SCAN's cells give 1.05 and 1.33. No lower charge than the stablest was tried. Some have doubts on their site or state.", "r²SCAN": 1.19, "r²SCAN+rVV10": 1.21}, {"member": "Os", "note": "No lower charge than the stablest was tried. Some have doubts on their site or state.", "r²SCAN": 0.99, "r²SCAN+rVV10": 1.02, "PBEsol": 0.75}, {"member": "Ir", "note": "Its charge is 0 in r²SCAN and r²SCAN+rVV10; +1 in PBEsol. r²SCAN's cells give -0.01 and 0.01. Some have doubts on their site or state.", "r²SCAN": 0.0, "r²SCAN+rVV10": 0.05, "PBEsol": -0.02}, {"member": "Pt", "note": "Its charge is 0. r²SCAN's cells give -0.25 and -0.59. Some have doubts on their site or state.", "r²SCAN": -0.42, "r²SCAN+rVV10": -0.4, "PBEsol": -0.48}, {"member": "Au", "note": "Its charge is −1 in r²SCAN and r²SCAN+rVV10; +1 in PBEsol. r²SCAN's cells give 0.41 and 0.24. No lower charge than the stablest was tried. Some have doubts on their site or state.", "r²SCAN": 0.33, "r²SCAN+rVV10": 0.3, "PBEsol": 0.2}, {"member": "Tl", "note": "Its charge is +1. r²SCAN's cells give -0.66 and -0.28. Some have doubts on their site or state.", "r²SCAN": -0.47, "r²SCAN+rVV10": -0.6, "PBEsol": -0.43}, {"member": "Pb", "note": "Its charge is 0. r²SCAN's cells give -0.45 and -0.71. No lower charge than the stablest was tried. Some have doubts on their site or state.", "r²SCAN": -0.58, "r²SCAN+rVV10": -0.74, "PBEsol": -0.64}, {"member": "Bi", "note": "Its charge is −1. r²SCAN's cells give -0.08 and -0.11. No lower charge than the stablest was tried. Some have doubts on their site or state.", "r²SCAN": -0.09, "r²SCAN+rVV10": -0.27, "PBEsol": -0.32}]}, {"quantity": "the energy of solution from the free atom, at the stablest charge with the Fermi level at mid-gap, in eV", "methods_and_checks": ["Plane-wave PAW DFT, at Γ, as means over one to four periodic amorphous cells. The cells were quenched by a learned potential, or built by bond switching with an assumed chemistry and annealed by one, and then relaxed by DFT. r²SCAN found the structures. The other methods are single points at its lowest sites and its one or two highest tops, and may themselves prefer others. DD-PBE0 is PBE0 with 1/ε∞ of exact exchange. The guest is one added atom, and a charge is the whole cell's. No energy of solution was checked against a measurement. Mid-gap is at another absolute energy in each film. A missed site leaves an energy too high, most often for a metal that reacts with the film."], "members": [{"member": "Li", "note": "Its charge is +1. r²SCAN's cells give -3.42 and -3.04. Some have doubts on their site or state.", "r²SCAN": -3.23, "r²SCAN+rVV10": -3.32, "PBEsol": -3.2, "HSE06": -3.23, "DD-PBE0": -3.12}, {"member": "Be", "note": "Its charge is 0. r²SCAN's cells give -4.69 and -4.70. No lower charge than the stablest was tried. Some have doubts on their site or state.", "r²SCAN": -4.7, "r²SCAN+rVV10": -4.81, "PBEsol": -4.82, "HSE06": -4.65, "DD-PBE0": -4.57}, {"member": "Na", "note": "Its charge is +1. r²SCAN's cells give -2.80 and -2.69. Some have doubts on their site or state.", "r²SCAN": -2.74, "r²SCAN+rVV10": -2.89, "PBEsol": -2.75, "HSE06": -2.68, "DD-PBE0": -2.59}, {"member": "Mg", "note": "Its charge is 0. r²SCAN's cells give -3.55 and -3.34. No lower charge than the stablest was tried. Some have doubts on their site or state.", "r²SCAN": -3.45, "r²SCAN+rVV10": -3.67, "PBEsol": -3.41, "HSE06": -3.07, "DD-PBE0": -3.05}, {"member": "Al", "note": "Its charge is +1. r²SCAN's cells give -4.63 and -4.58. Some have doubts on their site or state.", "r²SCAN": -4.61, "r²SCAN+rVV10": -4.83, "PBEsol": -4.95, "HSE06": -4.57, "DD-PBE0": -4.43}, {"member": "K", "note": "Its charge is +1. r²SCAN's cells give -3.17 and -2.86. Some have doubts on their site or state.", "r²SCAN": -3.01, "r²SCAN+rVV10": -3.26, "PBEsol": -2.94, "HSE06": -2.85, "DD-PBE0": -2.74}, {"member": "Ca", "note": "Its charge is 0. r²SCAN's cells give -5.52 and -5.77. No lower charge than the stablest was tried. Some have doubts on their site or state.", "r²SCAN": -5.64, "r²SCAN+rVV10": -5.93, "PBEsol": -5.41, "HSE06": -5.1, "DD-PBE0": -5.04}, {"member": "Sc", "note": "Its charge is +1. r²SCAN's cells give -7.10 and -8.06. Some have doubts on their site or state.", "r²SCAN": -7.58, "r²SCAN+rVV10": -7.87, "PBEsol": -7.79, "HSE06": -7.13, "DD-PBE0": -7.14}, {"member": "Ti", "note": "Its charge is 0. r²SCAN's cells give -6.61 and -6.78. No lower charge than the stablest was tried. Some have doubts on their site or state.", "r²SCAN": -6.69, "r²SCAN+rVV10": -6.99, "PBEsol": -7.65, "HSE06": -6.05, "DD-PBE0": -6.5}, {"member": "V", "note": "Its charge is 0 in r²SCAN, r²SCAN+rVV10, HSE06 and DD-PBE0; +1 in PBEsol. r²SCAN's cells give -5.51 and -5.43. No lower charge than the stablest was tried. Some have doubts on their site or state.", "r²SCAN": -5.47, "r²SCAN+rVV10": -5.78, "PBEsol": -6.28, "HSE06": -5.01, "DD-PBE0": -5.19}, {"member": "Cr", "note": "Its charge is 0 in r²SCAN, r²SCAN+rVV10, HSE06 and DD-PBE0; +1 in PBEsol. r²SCAN's cells give -3.88 and -3.91. No lower charge than the stablest was tried. Some have doubts on their site or state.", "r²SCAN": -3.89, "r²SCAN+rVV10": -4.2, "PBEsol": -4.57, "HSE06": -3.48, "DD-PBE0": -3.61}, {"member": "Mn", "note": "Its charge is 0. r²SCAN's cells give -3.78 and -4.24. No lower charge than the stablest was tried. Some have doubts on their site or state.", "r²SCAN": -4.01, "r²SCAN+rVV10": -4.3, "PBEsol": -4.44, "HSE06": -3.59, "DD-PBE0": -3.6}, {"member": "Fe", "note": "Its charge is 0 in r²SCAN, r²SCAN+rVV10, HSE06 and DD-PBE0; +1 in PBEsol. r²SCAN's cells give -4.09 and -4.46. Some have doubts on their site or state.", "r²SCAN": -4.27, "r²SCAN+rVV10": -4.57, "PBEsol": -5.0, "HSE06": -3.61, "DD-PBE0": -3.8}, {"member": "Co", "note": "Its charge is +1 in r²SCAN, r²SCAN+rVV10, HSE06 and DD-PBE0; 0 in PBEsol. r²SCAN's cells give -4.30 and -4.60. Some have doubts on their site or state.", "r²SCAN": -4.45, "r²SCAN+rVV10": -4.73, "PBEsol": -5.57, "HSE06": -3.6, "DD-PBE0": -4.0}, {"member": "Ni", "note": "Its charge is 0. r²SCAN's cells give -4.62 and -4.69. Some have doubts on their site or state.", "r²SCAN": -4.65, "r²SCAN+rVV10": -4.91, "PBEsol": -5.57, "HSE06": -3.59, "DD-PBE0": -4.08}, {"member": "Cu", "note": "Its charge is +1. r²SCAN's cells give -3.80 and -3.77. Some have doubts on their site or state.", "r²SCAN": -3.78, "r²SCAN+rVV10": -4.04, "PBEsol": -4.01, "HSE06": -3.09, "DD-PBE0": -3.2}, {"member": "Zn", "note": "Its charge is 0. r²SCAN's cells give -2.34 and -2.27. No lower charge than the stablest was tried. Some have doubts on their site or state.", "r²SCAN": -2.31, "r²SCAN+rVV10": -2.58, "PBEsol": -2.38, "HSE06": -1.97, "DD-PBE0": -1.9}, {"member": "Ga", "note": "Its charge is +1. r²SCAN's cells give -3.35 and -3.39. Some have doubts on their site or state.", "r²SCAN": -3.37, "r²SCAN+rVV10": -3.64, "PBEsol": -3.66, "HSE06": -3.29, "DD-PBE0": -3.12}, {"member": "Ge", "note": "Its charge is 0. r²SCAN's cells give -3.94 and -3.64. No lower charge than the stablest was tried. Some have doubts on their site or state.", "r²SCAN": -3.79, "r²SCAN+rVV10": -4.1, "PBEsol": -4.31, "HSE06": -3.61, "DD-PBE0": -3.66}, {"member": "Rb", "note": "Its charge is +1. r²SCAN's cells give -3.09 and -2.78. Some have doubts on their site or state.", "r²SCAN": -2.93, "r²SCAN+rVV10": -3.24, "PBEsol": -2.89, "HSE06": -2.75, "DD-PBE0": -2.63}, {"member": "Sr", "note": "Its charge is 0. r²SCAN's cells give -5.62 and -5.68. No lower charge than the stablest was tried. Some have doubts on their site or state.", "r²SCAN": -5.65, "r²SCAN+rVV10": -6.01, "PBEsol": -5.36, "HSE06": -5.05, "DD-PBE0": -5.01}, {"member": "Y", "note": "Its charge is +1. r²SCAN's cells give -7.59 and -8.83. Some have doubts on their site or state.", "r²SCAN": -8.21, "r²SCAN+rVV10": -8.59, "PBEsol": -8.49, "HSE06": -8.05, "DD-PBE0": -7.89}, {"member": "Zr", "note": "Its charge is 0. r²SCAN's cells give -8.78 and -9.49. No lower charge than the stablest was tried. Some have doubts on their site or state.", "r²SCAN": -9.13, "r²SCAN+rVV10": -9.51, "PBEsol": -9.88, "HSE06": -9.09, "DD-PBE0": -9.09}, {"member": "Nb", "note": "Its charge is 0. r²SCAN's cells give -7.32 and -7.92. No lower charge than the stablest was tried. Some have doubts on their site or state.", "r²SCAN": -7.62, "r²SCAN+rVV10": -8.02, "PBEsol": -8.76, "HSE06": -7.19, "DD-PBE0": -7.48}, {"member": "Mo", "note": "Its charge is 0. r²SCAN's cells give -5.51 and -5.39. No lower charge than the stablest was tried. Some have doubts on their site or state.", "r²SCAN": -5.45, "r²SCAN+rVV10": -5.85, "PBEsol": -6.95, "HSE06": -5.01, "DD-PBE0": -5.43}, {"member": "Ru", "note": "Its charge is 0. r²SCAN's cells give -5.93 and -6.64. Some have doubts on their site or state.", "r²SCAN": -6.28, "r²SCAN+rVV10": -6.68, "PBEsol": -8.06, "HSE06": -5.7, "DD-PBE0": -6.09}, {"member": "Rh", "note": "Its charge is −1 in r²SCAN, r²SCAN+rVV10, PBEsol and DD-PBE0; +1 in HSE06. r²SCAN's cells give -5.46 and -5.74. No lower charge than the stablest was tried. Some have doubts on their site or state.", "r²SCAN": -5.6, "r²SCAN+rVV10": -6.0, "PBEsol": -7.07, "HSE06": -4.87, "DD-PBE0": -5.27}, {"member": "Pd", "note": "Its charge is 0. r²SCAN's cells give -4.46 and -4.65. Some have doubts on their site or state.", "r²SCAN": -4.55, "r²SCAN+rVV10": -4.92, "PBEsol": -5.03, "HSE06": -3.76, "DD-PBE0": -3.93}, {"member": "Ag", "note": "Its charge is −1 in r²SCAN, r²SCAN+rVV10 and PBEsol; +1 in HSE06 and DD-PBE0. r²SCAN's cells give -2.37 and -2.70. No lower charge than the stablest was tried. Some have doubts on their site or state.", "r²SCAN": -2.54, "r²SCAN+rVV10": -2.89, "PBEsol": -2.87, "HSE06": -2.17, "DD-PBE0": -2.16}, {"member": "Cd", "note": "Its charge is 0. r²SCAN's cells give -1.59 and -1.62. No lower charge than the stablest was tried. Some have doubts on their site or state.", "r²SCAN": -1.6, "r²SCAN+rVV10": -1.95, "PBEsol": -1.81, "HSE06": -1.37, "DD-PBE0": -1.24}, {"member": "In", "note": "Its charge is +1. r²SCAN's cells give -2.83 and -2.42. Some have doubts on their site or state.", "r²SCAN": -2.63, "r²SCAN+rVV10": -3.0, "PBEsol": -2.97, "HSE06": -2.48, "DD-PBE0": -2.37}, {"member": "Sn", "note": "Its charge is 0. r²SCAN's cells give -3.33 and -3.53. No lower charge than the stablest was tried. Some have doubts on their site or state.", "r²SCAN": -3.43, "r²SCAN+rVV10": -3.84, "PBEsol": -4.05, "HSE06": -3.25, "DD-PBE0": -3.3}, {"member": "Sb", "note": "Its charge is −1. r²SCAN's cells give -2.55 and -2.59. No lower charge than the stablest was tried. Some have doubts on their site or state.", "r²SCAN": -2.57, "r²SCAN+rVV10": -2.98, "PBEsol": -3.31, "HSE06": -2.42, "DD-PBE0": -2.5}, {"member": "Cs", "note": "Its charge is +1. r²SCAN's cells give -3.04 and -2.71. Some have doubts on their site or state.", "r²SCAN": -2.87, "r²SCAN+rVV10": -3.27, "PBEsol": -2.93, "HSE06": -2.68, "DD-PBE0": -2.55}, {"member": "Ba", "note": "Its charge is 0. r²SCAN's cells give -6.17 and -6.61. No lower charge than the stablest was tried. Some have doubts on their site or state.", "r²SCAN": -6.39, "r²SCAN+rVV10": -6.83, "PBEsol": -6.23, "HSE06": -5.86, "DD-PBE0": -5.77}, {"member": "La", "note": "Its charge is +1. r²SCAN's cells give -7.94 and -8.35. Some have doubts on their site or state.", "r²SCAN": -8.15, "r²SCAN+rVV10": -8.63, "PBEsol": -8.84, "HSE06": -8.07, "DD-PBE0": -8.01}, {"member": "Hf", "note": "Its charge is 0. r²SCAN's cells give -9.36 and -9.39. No lower charge than the stablest was tried. Some have doubts on their site or state.", "r²SCAN": -9.37, "r²SCAN+rVV10": -9.78, "PBEsol": -9.78, "HSE06": -9.04, "DD-PBE0": -8.99}, {"member": "Ta", "note": "Its charge is +1. r²SCAN's cells give -8.47 and -8.54. The search found the cell lower at mid-gap at charge 0, which has no value. Some have doubts on their site or state.", "r²SCAN": -8.5, "r²SCAN+rVV10": -8.93, "PBEsol": -9.72, "HSE06": -8.16, "DD-PBE0": -8.35}, {"member": "W", "note": "Its charge is 0. r²SCAN's cells give -7.48 and -7.35. No lower charge than the stablest was tried. Some have doubts on their site or state.", "r²SCAN": -7.41, "r²SCAN+rVV10": -7.85, "PBEsol": -8.87, "HSE06": -6.82, "DD-PBE0": -7.35}, {"member": "Re", "note": "Its charge is 0 in r²SCAN, r²SCAN+rVV10, HSE06 and DD-PBE0; +1 in PBEsol. r²SCAN's cells give -6.46 and -6.18. No lower charge than the stablest was tried. Some have doubts on their site or state.", "r²SCAN": -6.32, "r²SCAN+rVV10": -6.75, "PBEsol": -7.66, "HSE06": -5.61, "DD-PBE0": -5.9}, {"member": "Os", "note": "Its charge is 0 in r²SCAN, HSE06 and DD-PBE0; −1 in r²SCAN+rVV10 and PBEsol. r²SCAN's cells give -6.95 and -7.25. No lower charge than the stablest was tried. Some have doubts on their site or state.", "r²SCAN": -7.1, "r²SCAN+rVV10": -7.55, "PBEsol": -8.71, "HSE06": -6.65, "DD-PBE0": -6.9}, {"member": "Ir", "note": "Its charge is 0 in r²SCAN, r²SCAN+rVV10 and DD-PBE0; +1 in PBEsol and HSE06. r²SCAN's cells give -7.11 and -7.09. Some have doubts on their site or state.", "r²SCAN": -7.1, "r²SCAN+rVV10": -7.53, "PBEsol": -8.4, "HSE06": -6.55, "DD-PBE0": -6.81}, {"member": "Pt", "note": "Its charge is 0. r²SCAN's cells give -5.92 and -6.26. Some have doubts on their site or state.", "r²SCAN": -6.09, "r²SCAN+rVV10": -6.51, "PBEsol": -6.89, "HSE06": -5.57, "DD-PBE0": -5.69}, {"member": "Au", "note": "Its charge is −1 in r²SCAN, r²SCAN+rVV10, HSE06 and DD-PBE0; +1 in PBEsol. r²SCAN's cells give -3.02 and -3.18. No lower charge than the stablest was tried. Some have doubts on their site or state.", "r²SCAN": -3.1, "r²SCAN+rVV10": -3.51, "PBEsol": -3.53, "HSE06": -2.48, "DD-PBE0": -2.59}, {"member": "Tl", "note": "Its charge is +1. r²SCAN's cells give -2.74 and -2.37. Some have doubts on their site or state.", "r²SCAN": -2.55, "r²SCAN+rVV10": -2.95, "PBEsol": -2.81, "HSE06": -2.38, "DD-PBE0": -2.33}, {"member": "Pb", "note": "Its charge is 0. r²SCAN's cells give -3.27 and -3.52. No lower charge than the stablest was tried. Some have doubts on their site or state.", "r²SCAN": -3.39, "r²SCAN+rVV10": -3.84, "PBEsol": -3.98, "HSE06": -3.19, "DD-PBE0": -3.24}, {"member": "Bi", "note": "Its charge is −1. r²SCAN's cells give -2.36 and -2.39. No lower charge than the stablest was tried. Some have doubts on their site or state.", "r²SCAN": -2.37, "r²SCAN+rVV10": -2.81, "PBEsol": -3.22, "HSE06": -2.26, "DD-PBE0": -2.37}], "agreement": {"margin": 0.2, "all methods": {"on_each_member's_sign": {"agree": 47, "disagree": 0}, "on_each_pair's_order": {"agree": 927, "disagree": 34, "too_close_to_tell": 120}}, "r²SCAN+rVV10 against r²SCAN": {"on_each_member's_sign": {"agree": 47, "disagree": 0}, "on_each_pair's_order": {"agree": 1005, "disagree": 0, "too_close_to_tell": 76}, "mean_difference": -0.343, "mean_absolute_difference_as_percent_of_the_mean_size": 7.0, "mean_absolute_difference_in_changes_between_members_as_percent_of_their_mean_size": 4.2}, "PBEsol against r²SCAN": {"on_each_member's_sign": {"agree": 47, "disagree": 0}, "on_each_pair's_order": {"agree": 957, "disagree": 21, "too_close_to_tell": 103}, "mean_difference": -0.58, "mean_absolute_difference_as_percent_of_the_mean_size": 12.6, "mean_absolute_difference_in_changes_between_members_as_percent_of_their_mean_size": 25.7}, "HSE06 against r²SCAN": {"on_each_member's_sign": {"agree": 47, "disagree": 0}, "on_each_pair's_order": {"agree": 983, "disagree": 0, "too_close_to_tell": 98}, "mean_difference": 0.381, "mean_absolute_difference_as_percent_of_the_mean_size": 7.8, "mean_absolute_difference_in_changes_between_members_as_percent_of_their_mean_size": 12.2}, "DD-PBE0 against r²SCAN": {"on_each_member's_sign": {"agree": 47, "disagree": 0}, "on_each_pair's_order": {"agree": 995, "disagree": 0, "too_close_to_tell": 86}, "mean_difference": 0.297, "mean_absolute_difference_as_percent_of_the_mean_size": 6.1, "mean_absolute_difference_in_changes_between_members_as_percent_of_their_mean_size": 8.5}}}]}